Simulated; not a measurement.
{"material": "I-42d SiO₂(110) on P4₂/mnm GeO₂(100)", "family": "junctions of semiconductors and insulators", "design": {"substrate": "GeO2", "film": "SiO2 I-42d", "fit": 1}, "method": "One abrupt interface between two stoichiometric slabs in vacuum, at 0 K, with the film strained to the substrate. Each crystal was relaxed beforehand in r²SCAN+rVV10 in VASP. The learned potential PET-MAD ranked its faces and endings, and with D3 chose the arrangement, and but for a ferromagnet set the film's thinning and inner displacements and each slab's far face, which DFT holds as they are. r²SCAN+rVV10 in our DFT code (PAW, 480 eV, dipole correction) relaxed up to 6 Å on each side of the interface, and the same atoms of each slab alone, for up to three pairs of endings. The values are those of the pair with the highest work of separation less what its two cuts cost in the potential. Band edges are those of the unstrained bulk crystals in HSE06, plus any spin–orbit shift from r²SCAN in VASP, lined up by the atoms' potentials in each slab's middle, and followed to the interface along any field there.", "check_against_measurements": {"summary": "The valence offsets were compared with published measurements on 103 pairs, whatever face was measured, and the conduction offsets on 40, many of them derived from measured gaps. They were 0.91 and 0.93 eV off (root mean square). Half of the valence offsets were within 0.38 eV, but 19 missed by over 1 eV, and the worst by 3.9 eV. Sorted afterwards, those with a face that is said to be made neutral by a partly filled plane, or with a warning of a field, did no better than predicting no change, and those with a gap of over 6 eV were about 1.2 eV off. The work and the dipole are unchecked. About a fifth of the library was added after this comparison: most of its magnets, ordered alloys and semimetals, every crystal of over 24 atoms, and those with Pr, Nd or a noble gas.", "properties": {"valence offset": {"bar": "missed, with a mean error in a change of 0.92 eV, against a bar of 0.35 and 1.76 for predicting no change", "least_change_taken_as_resolved": "0.95 eV"}, "conduction offset": {"bar": "missed, with a mean error in a change of 0.70 eV, against a bar of 0.35 and 1.42 for predicting no change", "least_change_taken_as_resolved": "0.95 eV"}}}, "known_limit": "Our DFT code often warns that a k-mesh, which is shifted off Γ, lacks the crystal's symmetry. For 107 bulk crystals with that warning, the HSE06 gaps were within 0.1 eV of VASP's. Its effect on the slabs is untested.", "warnings": ["Nothing tests whether the two crystals would react, or whether this interface could be grown. Other faces, endings or oxygen contents can give very different values."], "caution": "Some of these results are doubtful; see the notes after them.", "substrate": {"formula": "GeO2", "space_group": "P4_2/mnm", "lattice_lengths_A": [4.4, 4.4, 2.875], "face": "(100)", "cells_in_the_ending": 1, "outer_planes_before_relaxing": "O, Ge at 0.9 Å, O at 1.7 Å, O at 2.2 Å", "hse06_gap_eV": 3.75, "spin_orbit_coupling_included": true, "bare_ionisation_energy_eV": 9.58, "bare_electron_affinity_eV": 5.83}, "film": {"formula": "SiO2", "space_group": "I-42d", "lattice_lengths_A": [4.886, 4.886, 7.298], "face": "(110)", "cells_in_the_ending": 1, "outer_planes_before_relaxing": "O, Si at 0.5 Å, O at 1.0 Å, O at 1.7 Å", "hse06_gap_eV": 7.83, "spin_orbit_coupling_included": false, "bare_ionisation_energy_eV": 10.11, "bare_electron_affinity_eV": 2.29}, "fit": "3 cells of SiO₂(110) on 6 of GeO₂(100), with [1-11] along [01-1], in 75.9 Å² and 243 atoms; the film is strained by +4.7% and −4.1% in the plane and −1.0% along its normal", "values": {"valence_offset_eV": -0.43, "conduction_offset_eV": 3.65, "work_of_separation_J_per_m2": 1.25, "shortest_distance_across_A": 1.69, "interface_dipole_eV": 0.1, "alignment": "straddling (type I), with the lower conduction edge in GeO₂ and the higher valence edge in GeO₂"}, "standard_errors": {}, "definitions": {"valence_offset_eV": "The film's valence edge less the substrate's.", "conduction_offset_eV": "The film's conduction edge less the substrate's.", "work_of_separation_J_per_m2": "The energy to part the interface into two relaxed slabs, with the film still strained.", "shortest_distance_across_A": "The shortest distance between an atom of the substrate and one of the film.", "interface_dipole_eV": "How far joining raises the film's levels against the substrate's, from where a common vacuum level puts them."}, "search": ["the learned potential PET-MAD, with D3's dispersion, relaxed 32 placings, and has a work of separation of 1.59 J/m² for this one", "GeO₂ ends, before relaxing and in one cell of its face, in O, Ge at 0.9 Å, O at 1.7 Å, O at 2.2 Å", "SiO₂ ends, before relaxing and in one cell of its face, in O, Si at 0.5 Å, O at 1.0 Å, O at 1.7 Å"], "other_endings": [], "bonding": "shortest distance across 1.69 Å (Si–O, the film's atom first); contacts within 1.17 times their covalent radii and 0.7 Å of both atoms' shortest: Si–O 2.6 per nm² at 1.69–1.71 Å, O–Ge 2.6 per nm² at 1.77–1.82 Å", "structure": {"cell_A": [[2.875, 4.4, 0.0], [-11.501, 8.799, 0.0], [0.0, 0.0, 50.4]], "symbols": "O Ge O O Ge O O Ge O O Ge O O Ge O O Ge O O Ge O O Ge O O Ge O O Ge O O Ge O O Ge O O Ge O O Ge O O Ge O O Ge O O Ge O O Ge O O Ge O O Ge O O Ge O O Ge O O Ge O O Ge O O Ge O O Ge O O Ge O O Ge O O Ge O O Ge O O Ge O O Ge O O Ge O O Ge O O Ge O O Ge O O Ge O O Ge O O Ge O O Ge O O Ge O O Ge O O Ge O O Ge O O Ge O O Ge O O Ge O O Ge O O Si O O Si O O Si O O Si O O Si O O Si O O Si O O Si O O Si O O Si O O Si O O Si O O Si O O Si O O Si O O Si O O Si O O Si O O Si O O Si O O Si O O Si O O Si O O Si O O Si O O Si O O Si O O Si O O Si O O Si O O Si O O Si O O Si O", "substrate_atoms": 144, "positions_from_the_learned_potential_A": [[-8.63, 10.4, 7.05], [-7.19, 10.92, 8.02], [-8.63, 12.0, 8.79], [-7.19, 9.72, 9.41], [-8.63, 8.8, 10.22], [-10.06, 7.94, 11.07], [-8.63, 10.14, 11.57], [-7.19, 11.0, 12.42], [-8.63, 11.85, 13.28], [-7.19, 9.65, 13.77], [-8.63, 8.8, 14.62], [-10.06, 7.94, 15.48], [-8.63, 10.14, 15.97], [-7.19, 11.0, 16.82], [-8.63, 11.85, 17.68], [-7.19, 9.65, 18.17], [-8.63, 8.8, 19.02], [-10.07, 7.9, 19.86], [-8.68, 10.1, 20.41], [-7.2, 10.94, 21.17], [-8.63, 11.86, 22.02], [-7.24, 9.76, 22.63], [-8.61, 8.64, 23.36], [-10.13, 7.79, 24.32], [-5.75, 6.0, 7.05], [-4.31, 6.52, 8.02], [-5.75, 7.6, 8.79], [-4.31, 5.32, 9.41], [-5.75, 4.4, 10.22], [-4.31, 7.94, 11.07], [-5.75, 5.74, 11.57], [-4.31, 6.6, 12.42], [-5.75, 7.46, 13.28], [-4.31, 5.26, 13.77], [-2.88, 8.8, 14.62], [-4.31, 7.94, 15.48], [-5.75, 5.74, 15.97], [-4.31, 6.6, 16.82], [-5.75, 7.46, 17.68], [-4.31, 5.26, 18.17], [-2.88, 8.8, 19.02], [-4.32, 7.97, 19.88], [-5.76, 5.77, 20.39], [-4.32, 6.67, 21.23], [-5.74, 7.55, 22.15], [-4.27, 5.41, 22.53], [-5.62, 4.43, 23.28], [-3.99, 8.16, 24.48], [-5.75, 10.4, 7.05], [-7.19, 6.52, 8.02], [-8.63, 7.6, 8.79], [-4.31, 9.72, 9.41], [-5.75, 8.8, 10.22], [-7.19, 7.94, 11.07], [-5.75, 10.14, 11.57], [-7.19, 6.6, 12.42], [-8.63, 7.46, 13.28], [-4.31, 9.65, 13.77], [-5.75, 8.8, 14.62], [-7.19, 7.94, 15.48], [-5.75, 10.14, 15.97], [-7.19, 6.6, 16.82], [-8.63, 7.46, 17.68], [-4.31, 9.65, 18.17], [-5.75, 8.8, 19.02], [-7.19, 7.96, 19.9], [-5.73, 10.12, 20.4], [-7.15, 6.63, 21.27], [-8.65, 7.45, 22.03], [-4.28, 9.75, 22.72], [-5.8, 8.97, 23.64], [-7.26, 8.07, 24.36], [-2.88, 6.0, 7.05], [-1.44, 6.52, 8.02], [-2.88, 7.6, 8.79], [-1.44, 5.32, 9.41], [-2.88, 4.4, 10.22], [-4.31, 3.54, 11.07], [-2.88, 5.74, 11.57], [-1.44, 6.6, 12.42], [-2.88, 7.46, 13.28], [-1.44, 5.26, 13.77], [-2.88, 4.4, 14.62], [-4.31, 3.54, 15.48], [-2.88, 5.74, 15.97], [-1.44, 6.6, 16.82], [-2.88, 7.46, 17.68], [-1.44, 5.26, 18.17], [-2.88, 4.4, 19.02], [-4.31, 3.55, 19.87], [-2.89, 5.79, 20.33], [-1.43, 6.55, 21.19], [-2.84, 7.52, 22.04], [-1.47, 5.32, 22.56], [-2.78, 4.27, 23.38], [-4.24, 4.05, 24.4], [-0.0, 1.6, 7.05], [-10.06, 10.92, 8.02], [0.0, 3.2, 8.79], [-10.06, 9.72, 9.41], [0.0, 0.0, 10.22], [1.44, 3.54, 11.07], [-0.0, 1.34, 11.57], [1.44, 2.2, 12.42], [-0.0, 3.06, 13.28], [-10.06, 9.65, 13.77], [0.0, 0.0, 14.62], [1.44, 3.54, 15.48], [0.0, 1.34, 15.97], [1.44, 2.2, 16.82], [-0.0, 3.06, 17.68], [-10.06, 9.65, 18.17], [0.0, 0.0, 19.02], [1.44, 3.53, 19.86], [0.02, 1.3, 20.41], [1.39, 2.25, 21.23], [0.03, 3.07, 22.09], [-10.07, 9.68, 22.85], [-8.7, 13.07, 23.36], [1.52, 3.73, 24.42], [-0.0, 6.0, 7.05], [-1.44, 2.12, 8.02], [-2.88, 3.2, 8.79], [1.44, 5.32, 9.41], [0.0, 4.4, 10.22], [-1.44, 3.54, 11.07], [-0.0, 5.74, 11.57], [-1.44, 2.2, 12.42], [-2.88, 3.06, 13.28], [1.44, 5.26, 13.77], [0.0, 4.4, 14.62], [-1.44, 3.54, 15.48], [-0.0, 5.74, 15.97], [-1.44, 2.2, 16.82], [-2.88, 3.06, 17.68], [1.44, 5.26, 18.17], [0.0, 4.4, 19.02], [-1.43, 3.55, 19.89], [0.03, 5.75, 20.36], [-1.41, 2.21, 21.26], [-2.89, 3.05, 22.04], [1.45, 5.31, 22.6], [0.02, 4.54, 23.68], [-1.41, 3.66, 24.33], [2.04, 4.97, 43.35], [0.32, 1.25, 42.66], [-9.66, 9.57, 42.54], [0.23, 2.57, 41.73], [-1.05, 3.43, 41.25], [-9.57, 8.41, 40.19], [-8.26, 10.69, 40.59], [0.38, 5.59, 39.55], [1.54, 4.56, 39.12], [-8.06, 11.88, 38.2], [2.09, 3.84, 37.77], [1.0, 2.77, 37.23], [-0.44, 0.57, 36.67], [0.65, 1.64, 36.12], [-9.5, 9.67, 35.69], [0.08, 2.34, 34.78], [-1.27, 3.11, 34.35], [-10.02, 7.9, 33.81], [-8.58, 10.1, 33.25], [0.17, 5.31, 32.7], [1.52, 4.54, 32.28], [-8.06, 11.88, 31.36], [2.09, 3.84, 30.94], [1.07, 2.8, 30.23], [-0.32, 0.58, 29.86], [0.63, 1.66, 29.14], [-9.55, 9.79, 28.47], [-0.16, 2.32, 27.89], [-1.35, 3.39, 27.67], [-9.45, 7.81, 26.72], [-8.19, 10.2, 26.18], [-0.74, 6.13, 26.18], [-0.1, 5.96, 24.73], [-5.63, 10.84, 43.35], [-7.35, 7.12, 42.66], [-5.83, 6.64, 42.54], [-7.44, 8.44, 41.73], [-8.72, 9.3, 41.25], [-5.73, 5.48, 40.19], [-4.43, 7.76, 40.59], [-7.29, 11.46, 39.55], [-6.12, 10.43, 39.12], [-4.23, 8.94, 38.2], [-5.58, 9.71, 37.77], [-6.66, 8.63, 37.23], [-8.1, 6.44, 36.67], [-7.02, 7.51, 36.12], [-5.67, 6.74, 35.69], [-7.58, 8.21, 34.78], [-8.94, 8.97, 34.35], [-6.19, 4.97, 33.81], [-4.75, 7.17, 33.25], [-7.5, 11.17, 32.7], [-6.15, 10.41, 32.28], [-4.23, 8.94, 31.36], [-5.58, 9.71, 30.94], [-6.6, 8.55, 30.45], [-8.19, 6.48, 29.84], [-7.02, 7.48, 29.3], [-5.83, 6.48, 28.87], [-7.37, 8.41, 28.02], [-8.65, 9.09, 27.32], [-3.26, 9.06, 26.91], [-4.87, 6.96, 26.49], [-6.95, 11.12, 25.6], [-5.79, 10.16, 25.02], [-1.79, 7.9, 43.35], [-3.51, 4.19, 42.66], [-1.99, 3.7, 42.54], [-3.6, 5.5, 41.73], [-4.89, 6.36, 41.25], [-1.9, 2.54, 40.19], [-0.59, 4.82, 40.59], [-3.46, 8.52, 39.55], [-2.29, 7.49, 39.12], [-0.4, 6.01, 38.2], [-1.75, 6.77, 37.77], [-2.83, 5.7, 37.23], [-4.27, 3.5, 36.67], [-3.19, 4.57, 36.12], [-1.83, 3.81, 35.69], [-3.75, 5.28, 34.78], [-5.1, 6.04, 34.35], [-2.35, 2.03, 33.81], [-0.92, 4.24, 33.25], [-3.67, 8.24, 32.7], [-2.31, 7.47, 32.28], [-0.4, 6.01, 31.36], [-1.75, 6.77, 30.94], [-2.92, 5.77, 30.46], [-4.33, 3.52, 29.86], [-3.2, 4.58, 29.41], [-1.8, 3.84, 29.17], [-3.76, 5.19, 28.03], [-5.18, 5.8, 27.56], [-2.66, 2.74, 27.0], [-0.79, 4.71, 26.95], [-3.52, 7.72, 26.04], [-2.28, 6.7, 26.13]], "relaxed_positions_A": [[-8.63, 10.4, 7.05], [-7.19, 10.92, 8.02], [-8.63, 12.0, 8.79], [-7.19, 9.72, 9.41], [-8.63, 8.8, 10.22], [-10.06, 7.94, 11.07], [-8.63, 10.14, 11.57], [-7.19, 11.0, 12.42], [-8.63, 11.85, 13.28], [-7.19, 9.65, 13.77], [-8.63, 8.8, 14.62], [-10.06, 7.94, 15.48], [-8.63, 10.14, 15.97], [-7.19, 11.0, 16.82], [-8.63, 11.85, 17.68], [-7.19, 9.65, 18.17], [-8.63, 8.8, 19.02], [-10.07, 7.91, 19.86], [-8.67, 10.09, 20.41], [-7.2, 10.94, 21.17], [-8.63, 11.85, 22.01], [-7.24, 9.76, 22.62], [-8.61, 8.64, 23.35], [-10.13, 7.79, 24.3], [-5.75, 6.0, 7.05], [-4.31, 6.52, 8.02], [-5.75, 7.6, 8.79], [-4.31, 5.32, 9.41], [-5.75, 4.4, 10.22], [-4.31, 7.94, 11.07], [-5.75, 5.74, 11.57], [-4.31, 6.6, 12.42], [-5.75, 7.46, 13.28], [-4.31, 5.26, 13.77], [-2.88, 8.8, 14.62], [-4.31, 7.94, 15.48], [-5.75, 5.74, 15.97], [-4.31, 6.6, 16.82], [-5.75, 7.46, 17.68], [-4.31, 5.26, 18.17], [-2.88, 8.8, 19.02], [-4.31, 7.96, 19.88], [-5.77, 5.77, 20.39], [-4.32, 6.66, 21.22], [-5.73, 7.55, 22.14], [-4.27, 5.4, 22.51], [-5.62, 4.43, 23.27], [-4.01, 8.16, 24.46], [-5.75, 10.4, 7.05], [-7.19, 6.52, 8.02], [-8.63, 7.6, 8.79], [-4.31, 9.72, 9.41], [-5.75, 8.8, 10.22], [-7.19, 7.94, 11.07], [-5.75, 10.14, 11.57], [-7.19, 6.6, 12.42], [-8.63, 7.46, 13.28], [-4.31, 9.65, 13.77], [-5.75, 8.8, 14.62], [-7.19, 7.94, 15.48], [-5.75, 10.14, 15.97], [-7.19, 6.6, 16.82], [-8.63, 7.46, 17.68], [-4.31, 9.65, 18.17], [-5.75, 8.8, 19.02], [-7.19, 7.96, 19.89], [-5.73, 10.12, 20.39], [-7.15, 6.62, 21.27], [-8.65, 7.45, 22.02], [-4.29, 9.75, 22.71], [-5.8, 8.96, 23.64], [-7.26, 8.06, 24.35], [-2.88, 6.0, 7.05], [-1.44, 6.52, 8.02], [-2.88, 7.6, 8.79], [-1.44, 5.32, 9.41], [-2.88, 4.4, 10.22], [-4.31, 3.54, 11.07], [-2.88, 5.74, 11.57], [-1.44, 6.6, 12.42], [-2.88, 7.46, 13.28], [-1.44, 5.26, 13.77], [-2.88, 4.4, 14.62], [-4.31, 3.54, 15.48], [-2.88, 5.74, 15.97], [-1.44, 6.6, 16.82], [-2.88, 7.46, 17.68], [-1.44, 5.26, 18.17], [-2.88, 4.4, 19.02], [-4.31, 3.55, 19.87], [-2.89, 5.78, 20.32], [-1.44, 6.55, 21.19], [-2.84, 7.52, 22.03], [-1.48, 5.31, 22.55], [-2.77, 4.27, 23.38], [-4.24, 4.04, 24.39], [-0.0, 1.6, 7.05], [-10.06, 10.92, 8.02], [0.0, 3.2, 8.79], [-10.06, 9.72, 9.41], [0.0, 0.0, 10.22], [1.44, 3.54, 11.07], [-0.0, 1.34, 11.57], [1.44, 2.2, 12.42], [0.0, 3.06, 13.28], [-10.06, 9.65, 13.77], [0.0, 0.0, 14.62], [1.44, 3.54, 15.48], [0.0, 1.34, 15.97], [1.44, 2.2, 16.82], [0.0, 3.06, 17.68], [-10.06, 9.65, 18.17], [0.0, 0.0, 19.02], [1.44, 3.52, 19.85], [0.02, 1.29, 20.4], [1.4, 2.23, 21.23], [0.03, 3.07, 22.08], [-10.06, 9.68, 22.84], [-8.7, 13.07, 23.36], [1.51, 3.72, 24.41], [-0.0, 6.0, 7.05], [-1.44, 2.12, 8.02], [-2.88, 3.2, 8.79], [1.44, 5.32, 9.41], [0.0, 4.4, 10.22], [-1.44, 3.54, 11.07], [-0.0, 5.74, 11.57], [-1.44, 2.2, 12.42], [-2.88, 3.06, 13.28], [1.44, 5.26, 13.77], [0.0, 4.4, 14.62], [-1.44, 3.54, 15.48], [0.0, 5.74, 15.97], [-1.44, 2.2, 16.82], [-2.88, 3.06, 17.68], [1.44, 5.26, 18.17], [0.0, 4.4, 19.02], [-1.43, 3.54, 19.88], [0.02, 5.74, 20.35], [-1.41, 2.21, 21.26], [-2.89, 3.05, 22.04], [1.46, 5.31, 22.59], [0.02, 4.53, 23.67], [-1.41, 3.65, 24.32], [2.03, 4.97, 43.32], [0.31, 1.26, 42.63], [-9.67, 9.57, 42.51], [0.22, 2.57, 41.7], [-1.07, 3.43, 41.22], [-9.58, 8.41, 40.16], [-8.27, 10.69, 40.57], [0.37, 5.59, 39.53], [1.53, 4.56, 39.09], [-8.07, 11.88, 38.18], [2.07, 3.84, 37.75], [0.99, 2.77, 37.2], [-0.45, 0.57, 36.64], [0.64, 1.64, 36.1], [-9.51, 9.68, 35.67], [0.07, 2.35, 34.76], [-1.28, 3.11, 34.33], [-10.03, 7.9, 33.78], [-8.59, 10.1, 33.22], [0.16, 5.31, 32.68], [1.51, 4.54, 32.25], [-8.07, 11.88, 31.34], [2.07, 3.84, 30.91], [1.06, 2.8, 30.2], [-0.34, 0.58, 29.83], [0.62, 1.67, 29.11], [-9.56, 9.79, 28.45], [-0.17, 2.32, 27.86], [-1.37, 3.39, 27.64], [-9.46, 7.81, 26.7], [-8.2, 10.2, 26.16], [-0.76, 6.13, 26.15], [-0.1, 5.96, 24.71], [-5.64, 10.84, 43.32], [-7.36, 7.12, 42.63], [-5.84, 6.64, 42.51], [-7.45, 8.44, 41.7], [-8.73, 9.3, 41.22], [-5.74, 5.48, 40.16], [-4.44, 7.76, 40.57], [-7.3, 11.46, 39.53], [-6.13, 10.43, 39.09], [-4.24, 8.95, 38.18], [-5.59, 9.71, 37.75], [-6.68, 8.64, 37.2], [-8.12, 6.44, 36.64], [-7.03, 7.51, 36.1], [-5.68, 6.74, 35.67], [-7.59, 8.21, 34.76], [-8.95, 8.98, 34.33], [-6.2, 4.97, 33.78], [-4.76, 7.17, 33.22], [-7.51, 11.18, 32.68], [-6.16, 10.41, 32.25], [-4.24, 8.95, 31.34], [-5.59, 9.71, 30.91], [-6.61, 8.55, 30.41], [-8.21, 6.48, 29.81], [-7.03, 7.48, 29.28], [-5.85, 6.47, 28.84], [-7.39, 8.4, 28.0], [-8.66, 9.09, 27.3], [-3.27, 9.04, 26.89], [-4.9, 6.95, 26.46], [-6.96, 11.11, 25.59], [-5.8, 10.17, 24.99], [-1.81, 7.91, 43.32], [-3.52, 4.19, 42.63], [-2.01, 3.71, 42.51], [-3.62, 5.51, 41.7], [-4.9, 6.37, 41.22], [-1.91, 2.55, 40.16], [-0.6, 4.83, 40.57], [-3.47, 8.53, 39.53], [-2.3, 7.5, 39.09], [-0.41, 6.01, 38.18], [-1.76, 6.78, 37.75], [-2.84, 5.7, 37.2], [-4.28, 3.51, 36.64], [-3.2, 4.58, 36.1], [-1.85, 3.81, 35.67], [-3.76, 5.28, 34.76], [-5.11, 6.04, 34.33], [-2.36, 2.04, 33.78], [-0.93, 4.24, 33.22], [-3.68, 8.24, 32.68], [-2.32, 7.48, 32.25], [-0.41, 6.01, 31.34], [-1.76, 6.78, 30.91], [-2.94, 5.78, 30.43], [-4.34, 3.52, 29.83], [-3.21, 4.59, 29.38], [-1.81, 3.85, 29.14], [-3.78, 5.19, 28.0], [-5.2, 5.79, 27.54], [-2.68, 2.74, 26.98], [-0.81, 4.7, 26.91], [-3.54, 7.7, 26.02], [-2.3, 6.69, 26.08]], "largest_force_eV_per_A": 0.159}, "notes_on_the_results": {"warnings": ["The interface has rearranged, moving an atom of O in SiO₂ by 2.3 Å. The work includes that, and another search could end elsewhere."]}, "run_times": ["structure search with the learned potential PET-MAD and D3 (243 atoms): 983 s on 16 vCPUs (Intel Xeon).", "r²SCAN+rVV10 potentials and edges of a bulk crystal in our DFT code, 2 runs (6 atoms): 4 to 6 s each on 16 vCPUs (AMD EPYC).", "HSE06 band edges of a bulk crystal in our DFT code, 2 runs (6 atoms): 5 to 8 s each on 16 vCPUs (AMD EPYC).", "r²SCAN+rVV10 relaxation of a slab in our DFT code, 3 runs (99 to 243 atoms): 87 to 881 s each on 16 vCPUs (AMD EPYC).", "r²SCAN+rVV10 single point of a slab in our DFT code, 3 runs (99 to 243 atoms): 40 to 319 s each on 16 vCPUs (AMD EPYC, Intel Xeon)."]}